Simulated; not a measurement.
{"property": "binding of a point defect to a dislocation", "host": "Ru", "host_structure": "hcp", "dislocation": "prismatic ⟨a⟩ edge dislocation", "burgers_vector": "1/3⟨11-20⟩, 2.69 Å long", "line": "[0001]", "glide_plane": "{1-100}", "defect": "interstitial F", "series": ["Interstitials at the prismatic ⟨a⟩ edge dislocation in Ru, by defect", "Interstitial F at the dislocations of Ru, by dislocation", "Interstitial F at the prismatic ⟨a⟩ edge dislocation in hcp elements, by host"], "definition": "The defect's energy in the perfect crystal less that at its best place found at the core, each over the same cell without it, so that a positive value means attraction. The defect is defined by the atoms added and removed, and may take any shape.", "cell": "A periodic cell of 648 atoms, 8.5 Å long along the line, has two straight dislocations of opposite sign. Each lies 21 Å from the nearest other, and the cell was strained to cancel its mean normal stresses across the line, which leaves shear stresses of up to 0.3 GPa. Like dislocations repeat every 37 Å on a glide plane, which makes a split or spread core narrower than a lone one. One dislocation takes the defect.", "method": "Plane-wave PAW DFT in our DFT code, at 0 K, with no vibrations or spin–orbit coupling. Every run has a cutoff of 330 eV (the middle of its fade, and below the program's default for many elements), with our DFT code's larger frozen core for Ru, and Gaussian smearing of 0.25 eV. PBEsol relaxed the structures, at its own lattice. The values in r²SCAN and RPBE are single points on those, scaled to each one's own volume. Each supercell's energy follows our DFT code's search for lower electronic states, magnetic ones included. The reference is a perfect supercell of 256 atoms with the same length along the line. Forces are under 0.02 eV/Å, with the atoms over 11 Å across the line from the defect held, on a 1×1×2 k-mesh that is shifted by a quarter step. Half-shifted meshes of 2×2×7 and 3×3×7 in the two cells, run from the same moments with no new search, change PBEsol's binding by +0.03 eV, which is added to each method's value. They also decide between places within 0.08 eV.", "search": "At the core the learned potential PET-MAD made 72 relaxations, from unlike hollows and other places and from random leaps. DFT relaxed 2 structures: the lowest of those. The perfect crystal was searched likewise, with 3 in DFT.", "known_errors": "This kind of calculation narrowly missed its check against measurements. r²SCAN gave 9 of 13 bindings within a factor of 1.5 (median error 18%), while H in Al, N in Fe, O in Ta and Ag in Al were 36 to 70% too weak. Differences between like cases had 13 of 16 signs right, but a median error of 53%, where 50% was allowed. That covers only the hosts Al, Fe, Ni, Cu, Ag, Ta and W. In a test with embedded-atom potentials, this cell bound a vacancy 27% more strongly in Mg and 57% more strongly in Zr than a cell over twice as wide. In 5 DFT repeats, a line at least half as long again changed the binding by 0.015 eV (3%) on average. In 11 random cases, a search twice as wide and from another seed changed none by over 0.03 eV (3%). On nine bindings in Al, Cu, Mo and W, eight of them in smaller cells, r²SCAN in VASP differed by 0.012 eV (2%) on average, and by at most 0.035 eV (9%). On 27 in Al, Nb and Ta it differed by 0.029 eV (4%) on average, and most for Fe, whose moments differed too: by 0.12 eV (14%) in Ta, and by 0.23 eV in Nb, where our DFT code found no binding. In 58 tests of r²SCAN, PBEsol and RPBE on small cells, these settings gave forces within 0.5% of those at 600 eV with the default cores.", "binding_energy_eV": {"PBEsol": 3.8, "r²SCAN": 3.79, "RPBE": 3.7}, "agreement": "All find attraction. They span 0.10 eV, or 3% of their mean size.", "by_place": {"about": "PBEsol's binding at each unlike place that it relaxed, on the relaxations' mesh, plus the finer meshes' change of the best place's binding. So the other rows can be 0.1 eV off.", "columns": ["x from the core's middle (Å)", "y", "the clean site's volume (% over the crystal's)", "nearest atoms", "binding (eV)"], "rows": [[-0.4, 2.2, 10.7, "4 Ru at 2.06–2.40 Å", 3.8], [-0.8, 2.0, 10.7, "5 Ru at 2.16–2.69 Å", 3.69]]}, "structures_in_PBEsol": {"about": "Of the main states. Atoms are given in Å from the guest, with z along the line, and at the core y normal to {1-100}. The crystal's nearest neighbours are 2.66 Å apart. An interstitial's clean site is the six nearest atoms of the clean cell. A Löwdin charge depends on its basis, and suits only a comparison of the two places.", "clean_core": {"atoms_unlike_the_crystal's_by_common_neighbour_analysis_in_4.25_ang_of_line": {"bcc": 1, "other": 9}}, "at_the_core": {"ang_from_the_core's_middle": 2.2, "side": "away from the extra half-plane (stretched)", "clean_site's_Voronoi_volume_percent_over_the_crystal's": 10.7, "nearest_atoms": "4 Ru at 2.06–2.40 Å", "host_atoms_that_moved_over_0.3_bonds": 0, "Lowdin_charge_e": -0.45, "moment_added_to_the_cell_muB": 0.0, "atoms": ["F 0.00 0.00 0.00", "Ru -1.30 -1.17 -1.09", "Ru 1.33 1.27 -1.05", "Ru 1.65 -0.43 1.28", "Ru -0.68 1.97 1.19", "Ru -2.48 -0.22 1.16", "Ru -2.29 1.31 -1.01", "Ru 0.78 -2.62 1.19", "Ru 2.97 -1.00 -0.98", "Ru -1.63 -2.65 1.17", "Ru 1.31 -0.26 -3.15", "Ru 2.55 2.10 1.17", "Ru -0.92 -0.99 3.25", "Ru -0.51 1.82 -3.06", "Ru 1.08 1.20 3.24", "Ru -0.52 3.47 -0.99", "Ru -0.41 -3.53 -0.96", "Ru -2.44 -0.20 -3.15"]}, "in_the_perfect_crystal": {"nearest_atoms": "4 Ru at 1.92–1.97 Å", "host_atoms_that_moved_over_0.3_bonds": 0, "Lowdin_charge_e": -0.33, "moment_added_to_the_cell_muB": 0.0, "atoms": ["F 0.00 0.00 0.00", "Ru 0.00 0.00 -1.92", "Ru -1.57 -0.91 0.76", "Ru 0.01 1.82 0.76", "Ru 1.58 -0.90 0.76", "Ru 0.00 0.00 2.74", "Ru -1.33 2.34 -1.51", "Ru 1.36 -2.32 -1.51", "Ru -2.69 -0.01 -1.51", "Ru -1.36 -2.33 -1.51", "Ru 1.34 2.34 -1.50", "Ru 2.70 -0.01 -1.50", "Ru -2.68 1.55 0.63", "Ru 0.01 -3.09 0.63", "Ru 2.69 1.55 0.63", "Ru -1.39 2.38 2.78", "Ru 1.36 -2.39 2.78", "Ru -2.76 0.02 2.78", "Ru -1.36 -2.40 2.78", "Ru 1.40 2.38 2.78", "Ru 2.76 0.02 2.78"]}}, "run_times": ["PBEsol relaxation of the host alone in the dipole's cell, with a search for lower electronic states, in our DFT code (648 atoms): 195 s on one H200.", "a search of a defect's sites and shapes, with the learned potential PET-MAD, 2 runs (256 to 648 atoms): 243 to 739 s each on 16 vCPUs (AMD EPYC).", "PBEsol relaxation of the defect in the dipole's cell, with a search for lower electronic states, in our DFT code, 2 runs (649 atoms): 170 to 181 s each on one H200.", "PBEsol single point of the host alone in the dipole's cell, on a finer mesh, in our DFT code (648 atoms): 81 s on one H200.", "PBEsol single point of the defect in the dipole's cell, on a finer mesh, in our DFT code (649 atoms): 84 s on one H200.", "r²SCAN single point of the defect in the dipole's cell, with a search for lower electronic states, in our DFT code (649 atoms): 264 s on one H200.", "r²SCAN single point of the host alone in the dipole's cell, with a search for lower electronic states, in our DFT code (648 atoms): 259 s on one H200.", "RPBE single point of the defect in the dipole's cell, with a search for lower electronic states, in our DFT code (649 atoms): 142 s on one H200.", "RPBE single point of the host alone in the dipole's cell, with a search for lower electronic states, in our DFT code (648 atoms): 136 s on one H200.", "PBEsol relaxation of the host alone in the perfect supercell, with a search for lower electronic states, in our DFT code (256 atoms): 602 s on 16 vCPUs (AMD EPYC).", "PBEsol relaxation of the defect in the perfect supercell, with a search for lower electronic states, in our DFT code, 3 runs (257 atoms): 603 to 786 s each on 16 vCPUs (AMD EPYC).", "PBEsol single point of the host alone in the perfect supercell, on a finer mesh, in our DFT code (256 atoms): 25 s on one H200.", "PBEsol single point of the defect in the perfect supercell, on a finer mesh, in our DFT code (257 atoms): 31 s on one H200.", "r²SCAN single point of the defect in the perfect supercell, with a search for lower electronic states, in our DFT code (257 atoms): 1,090 s on 16 vCPUs (AMD EPYC).", "r²SCAN single point of the host alone in the perfect supercell, with a search for lower electronic states, in our DFT code (256 atoms): 907 s on 16 vCPUs (AMD EPYC).", "RPBE single point of the defect in the perfect supercell, with a search for lower electronic states, in our DFT code (257 atoms): 580 s on 16 vCPUs (AMD EPYC).", "RPBE single point of the host alone in the perfect supercell, with a search for lower electronic states, in our DFT code (256 atoms): 582 s on 16 vCPUs (AMD EPYC)."]}